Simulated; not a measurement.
{"reaction": "W(CH3)2Br3 + Al(CH3)3 → W(CH3)3Br2 + Al(CH3)2Br", "what": "Exchange of ligands in the gas: Br on W changes places with CH3 on the Al of Al(CH3)3.", "about": "One reaction of two uncharged molecules in the gas. The first is a precursor for atomic layer or chemical vapour deposition, a fragment of one or the product of its earlier exchanges, and the other a co-reactant, etchant, by-product or radical that it may meet. Such reactions run where doses overlap, and are only analogues of those on a surface. The reaction was listed by rule, so the same pair may react faster in another way, and its molecules may never have been made. Each is taken as a monomer, though some, such as BH3 and many of Al's, dimerise. Formulas show which atoms are joined, and no multiple bonds.", "method": {"program": "PySCF 2.15.1, in Gaussian basis sets with density fitting. Elements beyond Kr have scalar-relativistic core potentials, and lighter ones no relativity.", "search": "The learned potential OrbMol-v2 searched each molecule's shapes, conformers and spins. It sought the path from random guesses with the bonds half made, and by drawing the free molecules together, and followed each saddle down on both sides. Isomers of one complex are taken to interconvert freely.", "structures": "The lowest few forms of each molecule and the lowest path's saddles were relaxed in ωB97X-D3(BJ), in def2-TZVP with def2-SVP on C and H. So were that path's intermediates, and the reactants' complex and the deepest one where the potential binds them by over 34 kJ/mol, in one whole spin. That functional also gave the harmonic vibrations (by finite differences), the dipoles, the Mayer bond orders and the Hirshfeld charges, whose free atoms are spherical, spin-restricted Hartree–Fock ones. A structure that is marked as repeated is ωB97X-V's instead, as are its vibrations.", "energies": "Single points on those structures in def2-TZVPD, with no counterpoise correction. ωB97M-V is the main method, and each molecule has the spin that is lowest in it. Open shells are unrestricted, and so is a singlet saddle, pair's complex or molecule with a partly filled d shell, where ωB97X-D3(BJ) finds that lower. Those states were tested for stability only in that functional, from which the others start. The d⁰ molecules of Cr, Ru and Os were tested too, unless a doubt says otherwise, but are taken as open shells only where all four functionals prefer that by 8 kJ/mol or more, since exact exchange favours it. Other singlet molecules are restricted and untested. r²SCAN has no exact exchange, and usually puts barriers too low. Spin–orbit coupling is left out, but for the levels of free O, OH and halogen atoms, which are from separate first-order PBE0 runs in our DFT code.", "thermal_terms": "Ideal gases at 1 bar, of rigid rotors with unscaled harmonic vibrations, each in one conformer. The entropy of modes under about 100 cm⁻¹ is damped by Grimme's formula. All the methods share these terms.", "rates": "Transition-state theory from the free reactants over each saddle, with Eckart's tunnelling. That is in series with their meeting, as hard spheres 5 Å across, and with the products' parting, by detailed balance with such a meeting (or for a single product, with its falling apart at kT/h). They're forward rates, in the limit of high pressure, with any complex in a steady state. An error of 10 kJ/mol changes one eightfold at 300 °C. The shared entropies' error can be tenfold too, and isn't in the spread."}, "known_errors": ["Against measurements on small molecules, ωB97M-V missed three of our five marks. Its reaction enthalpies are off by 7 kJ/mol on average (8%) in 27 cases with no transition metal, which passed, and by 20 (24%) in 14 with one, which missed. Its 16 rates of abstraction are off threefold on average, which passed. Its 12 other rates are off twentyfold, and their changes between like cases by 106%, which missed. The worst are its only two of transition metals: Ti(NMe2)4 with NH3 is ten million times too slow, for no known reason, and Fe(CO)4 with H2, which changes spin, 20,000 times too fast. Its 20 activation energies are off by 7 kJ/mol (42%), which missed. In that order CCSD(T), which lacks that Ti case, is off by 6%, 16%, elevenfold, eightfold and 21%. Four more cases have no calculated rate. Nearly all the rates are of silanes and germanes, and none is of Mo, W, Ru, Rh or Ir, nor of an exchange between centres, a silylation, an addition to an oxo or a transfer of O.", "In 47 random cases with a rate, most of them small, a separate search from other random starts gave one over ten times higher in 1 (2%), by 300,000 times, and over ten times lower in 2.", "DFT refines only the potential's lowest saddle for a stage, unless that fails. "], "molecules": {"W(CH3)2Br3": {"spin": "doublet", "reacting_bonds": ["W–Br 2.37 Å, order 1.19"], "charges_e": ["W +0.47"], "dipole_D": 0.31, "symmetry_number": 2}, "Al(CH3)3": {"spin": "singlet", "reacting_bonds": ["Al–C 1.96 Å, order 1.05"], "dipole_D": 0.01, "symmetry_number": 6}, "W(CH3)3Br2": {"spin": "doublet", "reacting_bonds": ["W–C 2.09 Å, order 1.12"], "charges_e": ["W +0.54"], "dipole_D": 0.49, "symmetry_number": 6}, "Al(CH3)2Br": {"spin": "singlet", "reacting_bonds": ["Al–Br 2.27 Å, order 1.12"], "charges_e": ["Al +0.55"], "dipole_D": 2.3, "symmetry_number": 2}}, "reaction_enthalpy_at_298_K_kJ_mol": {"ωB97M-V": -51.5, "PW6B95-D3(BJ)": -43.8, "PBE0-D3(BJ)": -46.7, "r²SCAN-D4": -46.6, "range": "7.7 kJ/mol, 16% of their mean size", "signs": "agree"}, "of_which_zero_point_kJ_mol": 1.0, "reaction_entropy_at_298_K_J_mol_K": 2.5, "ωB97M-V_reaction_free_energy_at_1_bar_kJ_mol": {"100 °C": -52.5, "200 °C": -52.8, "300 °C": -53.2, "400 °C": -53.5}, "paths": [{"whole_spin": "doublet", "tries": 128, "path": "The lowest found. A lower one may exist.", "stages": [{"repeated": "So it was repeated in ωB97X-V, which gave any structure and vibrations here.", "no_barrier": "On the potential the free reactants can fall together into an intermediate with both the old and the new bonds with no barrier. ωB97X-V single points at 22 places on that approach, from +2 to -49 kJ/mol over those molecules in their lowest spins (with the zero of the first run), show none over 4 kJ/mol, though one between two of them wouldn't show, and that functional and basis tend to bind more than ωB97M-V does."}, {"saddle_between": "an intermediate with both the old and the new bonds and the products' complex, by descents in DFT", "imaginary_mode_cm-1": "41i", "enthalpy_over_the_free_reactants_at_298_K_kJ_mol": {"ωB97M-V": -48.6, "PW6B95-D3(BJ)": -45.5, "PBE0-D3(BJ)": -44.7, "r²SCAN-D4": -39.4, "range": "9.2 kJ/mol, 21% of their mean size", "signs": "agree"}, "of_which_zero_point_kJ_mol": 7.8, "entropy_at_298_K_J_mol_K": -187.8, "parting": ["W–Br 3.84 Å, order 0.10", "Al–C 2.72 Å, order 0.18"], "forming": ["W–C 2.13 Å, order 1.03", "Al–Br 2.29 Å, order 1.03"], "charge_on_the_first_reactants_atoms_e": -0.09, "spin_on_them": 0.97, "structure_Å": "W 0.00 0.00 0.00; Br 2.75 -1.18 -2.41; Br -0.65 -2.25 -0.72; Br -1.64 0.86 1.47; C 1.58 -0.92 1.03; H 1.04 -1.38 1.88; H 2.36 -0.25 1.42; H 2.05 -1.74 0.46; C 1.41 1.58 -0.17; H 0.99 2.46 -0.68; H 2.31 1.25 -0.71; H 1.72 1.85 0.85; Al 1.58 0.07 -3.93; C -0.31 0.54 -2.04; H -1.33 0.97 -1.97; H -0.41 -0.32 -2.72; H 0.32 1.35 -2.44; C 2.22 1.90 -4.16; H 2.57 2.34 -3.21; H 1.45 2.56 -4.58; H 3.08 1.91 -4.85; C 0.46 -0.90 -5.18; H 1.06 -1.22 -6.06; H 0.04 -1.82 -4.73; H -0.37 -0.29 -5.55"}], "lowest_complexes_found": [{"what": "the products' complex", "enthalpy_over_the_free_reactants_at_298_K_kJ_mol": {"ωB97M-V": -105.0, "PW6B95-D3(BJ)": -101.5, "PBE0-D3(BJ)": -97.1, "r²SCAN-D4": -86.6, "range": "18.4 kJ/mol, 19% of their mean size", "signs": "agree"}, "entropy_at_298_K_J_mol_K": -190.1, "parting": ["W–Br 2.86 Å, order 0.40", "Al–C 3.62 Å, order 0.00"], "forming": ["W–C 2.11 Å, order 1.17", "Al–Br 2.39 Å, order 0.73"], "other_bonds_between_the_two": ["Br–Al 2.50 Å, order 0.52"], "charge_on_the_first_reactants_atoms_e": 0.07, "spin_on_them": 0.99}, {"what": "the reactants' complex", "enthalpy_over_the_free_reactants_at_298_K_kJ_mol": {"ωB97M-V": -35.2, "PW6B95-D3(BJ)": -36.4, "PBE0-D3(BJ)": -35.2, "r²SCAN-D4": -31.4, "range": "5.0 kJ/mol, 14% of their mean size", "signs": "agree"}, "entropy_at_298_K_J_mol_K": -165.1, "parting": ["W–Br 2.49 Å, order 0.88", "Al–C 1.97 Å, order 1.03"], "forming": ["W–C 4.18 Å, order 0.00", "Al–Br 2.69 Å, order 0.30"], "charge_on_the_first_reactants_atoms_e": 0.26, "spin_on_them": 0.99}]}], "rates": {"°C": [100, 200, 300, 400], "log10_rate_constant_cm3_per_molecule_and_s": {"ωB97M-V": [-9.8, -10.7, -11.5, -12.0], "PW6B95-D3(BJ)": [-10.0, -11.1, -11.8, -12.3], "PBE0-D3(BJ)": [-10.1, -11.1, -11.9, -12.3], "r²SCAN-D4": [-10.8, -11.7, -12.3, -12.7], "range": [1.0, 1.0, 0.8, 0.7]}, "ωB97M-V_log10_chance_per_collision": [-0.3, -1.2, -2.0, -2.6], "ωB97M-V_limited_at_300_°C_by": "a saddle", "ωB97M-V_tunnelling_factor_at_the_highest_saddle": [1.0, 1.0, 1.0, 1.0]}, "doubts": ["An open 5d shell has strong spin–orbit coupling, which is left out, and can move these energies by tens of kJ/mol.", "Some of these results are doubtful; see the notes after them."], "notes_on_the_results": {"doubts": ["DFT didn't confirm the potential's lowest saddle for a stage of the doublet path, so the one given is from its next, which was up to 39 kJ/mol higher.", "Its highest saddle lies below the free reactants in electronic energy, where transition-state theory overstates the rate."]}, "run_times": ["search over shapes, conformers and spins, with the learned potential OrbMol-v2, 4 runs (10 to 15 atoms): 22 to 29 s each on 4 vCPUs (AMD EPYC, Intel Xeon).", "ωB97X-D3(BJ) relaxations and vibrations, and single points in four functionals, in PySCF, 2 runs (12 to 15 atoms): 2,936 to 3,369 s each on 8 vCPUs (Intel Xeon).", "ωB97X-D3(BJ) relaxations and vibrations, and single points in four functionals, in PySCF, 2 runs (10 to 13 atoms): 243 to 320 s each on 4 vCPUs (AMD EPYC).", "search for a reaction's path, with the learned potential OrbMol-v2, 2 runs (25 atoms): 597 to 1,140 s each on 16 vCPUs (AMD EPYC, Intel Xeon).", "ωB97X-D3(BJ) single points along a path, and a saddle search from its top, in PySCF (25 atoms): 10,205 s on 16 vCPUs (AMD EPYC).", "ωB97X-V single points along a path, in PySCF (25 atoms): 7,064 s on 32 vCPUs (AMD EPYC).", "ωB97X-D3(BJ) saddle search and vibrations, and single points in four functionals, in PySCF (25 atoms): 46,606 s on 16 vCPUs (Intel Xeon).", "a repeat in ωB97X-V in PySCF, with no result as it passed its time limit: 60,004 s on 32 vCPUs (AMD EPYC).", "ωB97X-D3(BJ) relaxation of a complex, its vibrations, and single points in four functionals, in PySCF, 3 runs (25 atoms): 7,372 to 9,649 s each on 16 vCPUs (AMD EPYC).", "ωB97X-V relaxation of a complex, its vibrations, and single points in four functionals, in PySCF (25 atoms): 5,936 s on 32 vCPUs (AMD EPYC)."]}